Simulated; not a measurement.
{"material": "Pnma BiCuS₂(001) on Fm-3m GeTe(100)", "family": "junctions of semiconductors and insulators", "design": {"substrate": "GeTe Fm-3m", "film": "BiCuS2", "fit": 1}, "method": "One abrupt interface between two stoichiometric slabs in vacuum, at 0 K, with the film strained to the substrate. Indices are on the axes of each space group's standard setting. Each crystal was relaxed beforehand in r²SCAN+rVV10 in VASP. The learned potential PET-MAD ranked its faces and endings, and with D3 chose the arrangement, and but for magnetic metals and some other magnets set the film's thinning and inner displacements and each slab's far face, which DFT holds as they are. r²SCAN+rVV10 in our DFT code (PAW, 480 eV, dipole correction) relaxed up to 6 Å on each side of the interface, and the same atoms of each slab alone, for up to three pairs of endings. The values are those of the pair with the highest work of separation less the cost of its two cuts, which is the potential's less what the bare slabs gain in DFT. Band edges are those of the unstrained bulk crystals in HSE06, plus any spin–orbit shift, lined up by the atoms' potentials in each slab's middle, and followed to the interface along any field there. The spin–orbit shifts of GeTe and BiCuS₂ are HSE06's own, on that build. They're how far the whole zone's edges move, against the mean potential, when the coupling is turned on.", "check_against_measurements": {"summary": "The valence offsets were compared with published measurements on 103 pairs, whatever face was measured, and the conduction offsets on 40, many of them derived from measured gaps. They were 0.91 and 0.93 eV off (root mean square). Half of the valence offsets were within 0.38 eV, but 19 missed by over 1 eV, and the worst by 3.9 eV. Sorted afterwards, those with a face that is said to be made neutral by a partly filled plane, or with a warning of a field, did no better than predicting no change, and those with a gap of over 6 eV were about 1.2 eV off. The work and the dipole are unchecked. About a fifth of the library was added after this comparison: most of its magnets, ordered alloys and semimetals, every crystal of over 24 atoms, and those with Pr, Nd or a noble gas.", "properties": {"valence offset": {"bar": "missed, with a mean error in a change of 0.92 eV, against a bar of 0.35 and 1.76 for predicting no change", "least_change_taken_as_resolved": "0.95 eV"}, "conduction offset": {"bar": "missed, with a mean error in a change of 0.70 eV, against a bar of 0.35 and 1.42 for predicting no change", "least_change_taken_as_resolved": "0.95 eV"}}}, "known_limit": "Our DFT code often warns that a k-mesh, which is shifted off Γ, lacks the crystal's symmetry. For 107 bulk crystals with that warning, the HSE06 gaps were within 0.1 eV of VASP's. Its effect on the slabs is untested.", "warnings": ["Nothing tests how far the two crystals would react in time, or whether this interface could be grown. Other faces, endings or oxygen contents can give very different values."], "caution": "Some of these results are doubtful; see the notes after them.", "substrate": {"formula": "GeTe", "space_group": "Fm-3m", "lattice_lengths_A": [5.945, 5.945, 5.945], "face": "(100)", "cells_in_the_ending": 1, "outer_planes_before_relaxing": "GeTe, GeTe at 3.0 Å", "on_the_relaxed_bare_face": "each element's outermost atom lies at a depth of 0.0 Å for Te and 0.2 Å for Ge", "hse06_gap_eV": 0.26, "r2scan_rvv10_gap_without_spin_orbit_coupling_eV": 0.12, "spin_orbit_coupling_included": true, "bare_ionisation_energy_eV": 4.31, "bare_electron_affinity_eV": 4.05}, "film": {"formula": "BiCuS2", "space_group": "Pnma", "lattice_lengths_A": [6.179, 3.892, 14.384], "face": "(001)", "cells_in_the_ending": 1, "outer_planes_before_relaxing": "CuS, S at 1.2 Å, Bi at 1.7 Å", "on_the_relaxed_bare_face": "each element's outermost atom lies at a depth of 0.0 Å for S, 0.7 Å for Cu and 1.7 Å for Bi", "note": "The lattice lengths are the unstrained crystal's, and the bare levels the strained film's.", "hse06_gap_eV": 1.08, "r2scan_rvv10_gap_without_spin_orbit_coupling_eV": 0.73, "spin_orbit_coupling_included": true, "bare_ionisation_energy_eV": 5.95, "bare_electron_affinity_eV": 4.87}, "fit": "3 cells of BiCuS₂(001) on 4 of GeTe(100), with [100] along [001], in 70.7 Å² and 160 atoms; the film is strained by +1.8% and −3.8% in the plane and +0.5% along its normal", "values": {"valence_offset_eV": null, "conduction_offset_eV": null, "work_of_separation_J_per_m2": 0.38, "shortest_distance_across_A": 2.59, "interface_dipole_eV": null, "alignment": null}, "standard_errors": {}, "definitions": {"valence_offset_eV": "The film's valence edge less the substrate's.", "conduction_offset_eV": "The film's conduction edge less the substrate's.", "work_of_separation_J_per_m2": "The energy to part the interface into two relaxed slabs, with the film still strained.", "shortest_distance_across_A": "The shortest distance between an atom of the substrate and one of the film.", "interface_dipole_eV": "How far joining raises the film's levels against the substrate's, from where a common vacuum level puts them."}, "search": ["the learned potential PET-MAD, with D3's dispersion, relaxed 32 placings, and has a work of separation of 0.38 J/m² for this one", "GeTe ends, before relaxing and in one cell of its face, in GeTe, GeTe at 3.0 Å", "BiCuS₂ ends, before relaxing and in one cell of its face, in CuS, S at 1.2 Å, Bi at 1.7 Å"], "other_endings": [], "bonding": "shortest distance across 2.59 Å (Cu–Ge, the film's atom first); contacts within 1.17 times their covalent radii and 0.7 Å of both atoms' shortest: Cu–Ge 1.4 per nm² at 2.59 Å, Cu–Te 2.8 per nm² at 2.74–2.85 Å", "structure": {"cell_A": [[4.204, 4.204, 0.0], [-8.407, 8.407, 0.0], [0.0, 0.0, 64.0]], "symbols": "Ge Te Ge Te Ge Te Ge Te Ge Te Ge Te Ge Te Ge Te Ge Te Ge Te Ge Te Ge Te Ge Te Ge Te Ge Te Ge Te Ge Te Ge Te Ge Te Ge Te Ge Te Ge Te Ge Te Ge Te Ge Te Ge Te Ge Te Ge Te Ge Te Ge Te Ge Te Ge Te S Cu S Bi Bi S Cu S S Cu S Bi Bi S Cu S S Cu S Bi Bi S Cu S S Cu S Bi Bi S Cu S S Cu S Bi Bi S Cu S S Cu S Bi Bi S Cu S S Cu S Bi Bi S Cu S S Cu S Bi Bi S Cu S S Cu S Bi Bi S Cu S S Cu S Bi Bi S Cu S S Cu S Bi Bi S Cu S S Cu S Bi Bi S Cu S", "substrate_atoms": 64, "positions_from_the_learned_potential_A": [[-2.1, 6.47, 6.88], [0.0, 8.29, 6.71], [-4.21, 4.3, 9.54], [-2.1, 6.2, 9.66], [-2.1, 6.31, 12.68], [-4.2, 4.2, 12.68], [0.0, 8.41, 15.66], [-2.1, 6.31, 15.66], [-2.1, 6.31, 18.63], [0.0, 8.41, 18.63], [0.0, 8.41, 21.6], [-2.1, 6.31, 21.6], [-2.16, 6.4, 24.63], [0.0, 8.32, 24.72], [-4.2, 4.45, 27.66], [-2.12, 6.24, 27.34], [-6.3, 6.47, 6.88], [-4.2, 8.29, 6.71], [-4.21, 8.5, 9.54], [-2.1, 10.41, 9.66], [-2.1, 10.51, 12.68], [-4.2, 8.41, 12.68], [-4.2, 8.41, 15.66], [-2.1, 10.51, 15.66], [-2.1, 10.51, 18.63], [-4.2, 8.41, 18.63], [-4.2, 8.41, 21.6], [-2.1, 10.51, 21.6], [-2.21, 10.54, 24.69], [-4.11, 8.42, 24.59], [-4.35, 8.53, 27.57], [-6.16, 6.41, 27.66], [2.1, 2.27, 6.88], [-4.2, 12.49, 6.71], [-0.0, 0.09, 9.54], [-6.3, 10.41, 9.66], [2.1, 2.1, 12.68], [0.0, 0.0, 12.68], [0.0, 0.0, 15.66], [2.1, 2.1, 15.66], [2.1, 2.1, 18.63], [0.0, 0.0, 18.63], [0.0, 0.0, 21.6], [2.1, 2.1, 21.6], [2.01, 2.1, 24.67], [-8.32, 8.4, 24.63], [4.05, 4.22, 27.47], [-6.21, 10.52, 27.44], [-2.1, 2.27, 6.88], [0.0, 4.08, 6.71], [-0.0, 4.3, 9.54], [2.1, 6.2, 9.66], [2.1, 6.31, 12.68], [0.0, 4.2, 12.68], [-0.0, 4.2, 15.66], [2.1, 6.31, 15.66], [2.1, 6.31, 18.63], [-0.0, 4.2, 18.63], [-0.0, 4.2, 21.6], [2.1, 6.31, 21.6], [1.94, 6.29, 24.7], [0.06, 4.15, 24.61], [-0.2, 4.21, 27.43], [-2.0, 2.05, 27.67], [-6.64, 7.03, 57.29], [-5.16, 8.52, 56.6], [-3.13, 7.75, 56.08], [-1.35, 9.52, 55.59], [-5.04, 8.66, 53.58], [-3.25, 10.42, 53.12], [-1.43, 9.44, 52.05], [-4.05, 6.84, 51.93], [-1.94, 8.94, 49.88], [-3.53, 7.34, 49.76], [-5.38, 8.29, 48.72], [-2.95, 10.75, 48.19], [-3.43, 7.43, 46.39], [-5.21, 5.68, 45.87], [-2.85, 10.83, 44.82], [-4.44, 9.23, 44.7], [-6.54, 7.12, 42.65], [-4.96, 8.73, 42.53], [-3.11, 7.78, 41.49], [-1.33, 9.52, 40.96], [-5.06, 8.65, 39.16], [-3.28, 10.4, 38.64], [-1.43, 9.44, 37.59], [-4.05, 6.84, 37.47], [-1.94, 8.94, 35.42], [-3.53, 7.34, 35.3], [-5.4, 8.3, 34.27], [-2.96, 10.74, 33.74], [-3.42, 7.47, 32.03], [-5.18, 5.73, 31.36], [-2.85, 10.76, 30.31], [-4.43, 9.15, 30.2], [-1.04, 1.43, 57.29], [0.45, 2.91, 56.6], [-5.93, 10.55, 56.08], [-4.16, 12.32, 55.59], [0.57, 3.06, 53.58], [2.35, 4.82, 53.12], [-4.23, 12.24, 52.05], [-6.85, 9.64, 51.93], [-4.75, 11.75, 49.88], [-6.33, 10.14, 49.76], [0.23, 2.69, 48.72], [2.65, 5.15, 48.19], [-6.23, 10.23, 46.39], [-8.01, 8.48, 45.87], [2.75, 5.23, 44.82], [1.16, 3.62, 44.7], [-0.94, 1.52, 42.65], [0.64, 3.13, 42.53], [-5.91, 10.58, 41.49], [-4.13, 12.32, 40.96], [0.55, 3.04, 39.16], [2.33, 4.79, 38.64], [-4.23, 12.24, 37.59], [-6.85, 9.64, 37.47], [-4.75, 11.75, 35.42], [-6.33, 10.14, 35.3], [0.23, 2.66, 34.27], [2.65, 5.13, 33.73], [-6.31, 10.21, 31.82], [-8.05, 8.47, 31.13], [2.65, 5.24, 30.28], [1.04, 3.65, 30.25], [-3.84, 4.23, 57.29], [-2.35, 5.72, 56.6], [-0.32, 4.95, 56.08], [1.45, 6.72, 55.59], [-2.23, 5.86, 53.58], [-0.45, 7.62, 53.12], [1.37, 6.64, 52.05], [-1.24, 4.04, 51.93], [0.86, 6.14, 49.88], [-0.73, 4.53, 49.76], [-2.57, 5.49, 48.72], [-0.15, 7.95, 48.19], [-0.63, 4.62, 46.39], [-2.41, 2.88, 45.87], [-0.05, 8.03, 44.82], [-1.64, 6.43, 44.7], [-3.74, 4.32, 42.65], [-2.16, 5.93, 42.53], [-0.31, 4.98, 41.49], [1.48, 6.72, 40.96], [-2.25, 5.85, 39.16], [-0.47, 7.59, 38.64], [1.37, 6.64, 37.59], [-1.24, 4.04, 37.47], [0.86, 6.14, 35.42], [-0.73, 4.53, 35.3], [-2.59, 5.5, 34.3], [-0.15, 7.94, 33.75], [-0.58, 4.65, 32.07], [-2.35, 2.9, 31.41], [-0.07, 8.01, 30.66], [-1.61, 6.42, 30.43]], "relaxed_positions_A": [[-2.1, 6.47, 6.88], [0.0, 8.29, 6.71], [-4.21, 4.3, 9.54], [-2.1, 6.2, 9.66], [-2.1, 6.31, 12.68], [-4.2, 4.2, 12.68], [0.0, 8.41, 15.66], [-2.1, 6.31, 15.66], [-2.1, 6.31, 18.63], [0.0, 8.41, 18.63], [0.0, 8.41, 21.6], [-2.1, 6.31, 21.6], [-2.22, 6.4, 24.64], [-0.0, 8.35, 24.86], [-4.22, 4.53, 27.82], [-2.1, 6.29, 27.34], [-6.3, 6.47, 6.88], [-4.2, 8.29, 6.71], [-4.21, 8.5, 9.54], [-2.1, 10.41, 9.66], [-2.1, 10.51, 12.68], [-4.2, 8.41, 12.68], [-4.2, 8.41, 15.66], [-2.1, 10.51, 15.66], [-2.1, 10.51, 18.63], [-4.2, 8.41, 18.63], [-4.2, 8.41, 21.6], [-2.1, 10.51, 21.6], [-2.22, 10.59, 24.66], [-4.16, 8.42, 24.59], [-4.38, 8.55, 27.49], [-6.21, 6.41, 27.67], [2.1, 2.27, 6.88], [-4.2, 12.49, 6.71], [-0.0, 0.09, 9.54], [-6.3, 10.41, 9.66], [2.1, 2.1, 12.68], [0.0, 0.0, 12.68], [0.0, 0.0, 15.66], [2.1, 2.1, 15.66], [2.1, 2.1, 18.63], [0.0, 0.0, 18.63], [0.0, 0.0, 21.6], [2.1, 2.1, 21.6], [1.97, 2.14, 24.67], [-8.37, 8.4, 24.61], [4.02, 4.25, 27.42], [-6.27, 10.51, 27.44], [-2.1, 2.27, 6.88], [0.0, 4.08, 6.71], [-0.0, 4.3, 9.54], [2.1, 6.2, 9.66], [2.1, 6.31, 12.68], [0.0, 4.2, 12.68], [0.0, 4.2, 15.66], [2.1, 6.31, 15.66], [2.1, 6.31, 18.63], [0.0, 4.2, 18.63], [0.0, 4.2, 21.6], [2.1, 6.31, 21.6], [1.93, 6.34, 24.72], [0.02, 4.16, 24.63], [-0.23, 4.24, 27.41], [-2.05, 2.04, 27.66], [-6.67, 7.06, 57.27], [-5.18, 8.54, 56.58], [-3.15, 7.77, 56.06], [-1.38, 9.54, 55.57], [-5.06, 8.69, 53.56], [-3.28, 10.45, 53.1], [-1.46, 9.46, 52.03], [-4.07, 6.87, 51.91], [-1.97, 8.97, 49.86], [-3.56, 7.36, 49.74], [-5.4, 8.32, 48.7], [-2.98, 10.78, 48.17], [-3.46, 7.45, 46.37], [-5.23, 5.7, 45.85], [-2.88, 10.86, 44.8], [-4.47, 9.25, 44.68], [-6.57, 7.15, 42.63], [-4.99, 8.76, 42.51], [-3.14, 7.8, 41.47], [-1.35, 9.54, 40.94], [-5.08, 8.67, 39.14], [-3.3, 10.42, 38.62], [-1.46, 9.46, 37.57], [-4.07, 6.87, 37.45], [-1.97, 8.97, 35.4], [-3.56, 7.36, 35.28], [-5.42, 8.32, 34.25], [-2.97, 10.76, 33.72], [-3.45, 7.5, 31.98], [-5.2, 5.72, 31.35], [-2.86, 10.79, 30.27], [-4.46, 9.18, 30.19], [-1.06, 1.45, 57.27], [0.42, 2.94, 56.58], [-5.95, 10.58, 56.06], [-4.18, 12.35, 55.57], [0.54, 3.08, 53.56], [2.33, 4.84, 53.1], [-4.26, 12.26, 52.03], [-6.88, 9.67, 51.91], [-4.77, 11.77, 49.86], [-6.36, 10.16, 49.74], [0.2, 2.71, 48.7], [2.63, 5.17, 48.17], [-6.26, 10.25, 46.37], [-8.04, 8.5, 45.85], [2.72, 5.25, 44.8], [1.13, 3.65, 44.68], [-0.97, 1.54, 42.63], [0.62, 3.15, 42.51], [-5.94, 10.6, 41.47], [-4.15, 12.35, 40.94], [0.52, 3.07, 39.14], [2.3, 4.81, 38.62], [-4.26, 12.26, 37.57], [-6.88, 9.67, 37.45], [-4.77, 11.77, 35.4], [-6.36, 10.16, 35.28], [0.2, 2.69, 34.25], [2.63, 5.16, 33.72], [-6.32, 10.24, 31.8], [-8.07, 8.5, 31.1], [2.61, 5.29, 30.3], [1.02, 3.68, 30.23], [-3.87, 4.26, 57.27], [-2.38, 5.74, 56.58], [-0.35, 4.97, 56.06], [1.42, 6.74, 55.57], [-2.26, 5.88, 53.56], [-0.48, 7.64, 53.1], [1.35, 6.66, 52.03], [-1.27, 4.06, 51.91], [0.83, 6.17, 49.86], [-0.75, 4.56, 49.74], [-2.6, 5.52, 48.7], [-0.18, 7.97, 48.17], [-0.66, 4.65, 46.37], [-2.43, 2.9, 45.85], [-0.08, 8.05, 44.8], [-1.67, 6.45, 44.68], [-3.77, 4.34, 42.63], [-2.18, 5.95, 42.51], [-0.33, 5.0, 41.47], [1.45, 6.74, 40.94], [-2.28, 5.87, 39.14], [-0.5, 7.62, 38.62], [1.35, 6.66, 37.57], [-1.27, 4.06, 37.45], [0.83, 6.17, 35.4], [-0.75, 4.56, 35.28], [-2.62, 5.52, 34.29], [-0.16, 7.98, 33.68], [-0.62, 4.68, 32.02], [-2.43, 2.96, 31.36], [-0.07, 8.1, 30.33], [-1.64, 6.46, 30.38]], "largest_force_eV_per_A": 0.032}, "notes_on_the_results": {"warnings": ["Spin–orbit coupling may close or invert GeTe's gap, so its edges may be out by a few tenths of an eV.", "The comparison with measurements had no search of the whole zone, and took every spin–orbit shift from r²SCAN, so it doesn't test how the edges of GeTe and BiCuS₂ are found here."], "why_null": "Values of valence_offset_eV, conduction_offset_eV, interface_dipole_eV and alignment that aren't known to be sound are left out."}, "run_times": ["structure search with the learned potential PET-MAD and D3 (160 atoms): 276 s on 16 vCPUs (AMD EPYC).", "r²SCAN+rVV10 potentials and edges of a bulk crystal in our DFT code, 2 runs (2 to 16 atoms): 3 to 9 s each on 16 vCPUs (AMD EPYC).", "HSE06 band edges of a bulk crystal in our DFT code (2 atoms): 5 s on 16 vCPUs (AMD EPYC).", "HSE06 band edges of a bulk crystal in our DFT code (16 atoms): 8 s on 60 vCPUs (AMD EPYC).", "r²SCAN+rVV10 relaxation of a slab in our DFT code, 3 runs (64 to 160 atoms): 92 to 1,955 s each on 16 vCPUs (AMD EPYC, Intel Xeon).", "r²SCAN+rVV10 single point of a slab in our DFT code, 3 runs (64 to 160 atoms): 40 to 315 s each on 16 vCPUs (AMD EPYC).", "HSE06 band edges of GeTe, at listed points and over the zone, in our DFT code (2 atoms): 10 s on 16 vCPUs (AMD EPYC).", "HSE06 band edges of GeTe over the zone, without and with spin–orbit coupling, each started from r²SCAN, in our DFT code (2 atoms): 27 s on 16 vCPUs (Intel Xeon).", "HSE06 band edges of BiCuS₂, at listed points and over the zone, in our DFT code (16 atoms): 25 s on 16 vCPUs (AMD EPYC).", "HSE06 band edges of BiCuS₂ over the zone, without and with spin–orbit coupling, each started from r²SCAN, in our DFT code (16 atoms): 782 s on 16 vCPUs (Intel Xeon)."]}